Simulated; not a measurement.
{"formula": "Sr2PtSi2", "space_group": "C2/m", "property": "plasma frequency and Fermi velocity", "method": {"name": "r²SCAN", "program": "The DFT code and BoltzTraP2 26.3.1", "known_error": "In our tests on 28 metals, its plasma frequencies missed the measured ones by 13% in the median and were mostly too high, most of all in the magnets Fe and FeSn, at 1.7 and 2.6 times the measured."}, "notes": ["BoltzTraP2 interpolated the bands from 1876 irreducible k-points. The sums over the Fermi surface are at 300 K, without spin–orbit coupling. The plasma frequency is Drude's, unscreened. All electrons are taken to have one mean free path λ, which isn't calculated. Correlations that make electrons heavier are left out."], "caution": "The crystal's structure or ground state is in some doubt; see the notes after the results.", "structure": {"cell": {"a": 11.711, "b": 4.37, "c": 10.8, "beta": 118.05}, "sites": [["Sr", "4i", -0.0044, 0, 0.334], ["Sr", "4i", 0.1894, 0, 0.1054], ["Pt", "4i", 0.2895, 0, 0.6618], ["Si", "4i", 0.3021, 0, 0.4375], ["Si", "4i", 0.4987, 0, 0.1134]], "relaxed_in": "r²SCAN", "starting_structure": "a guess, made by putting other elements into a known structure and scaling its cell"}, "values": {"plasma_frequency_eV": 3.42, "rms_fermi_velocity_1e5_m_per_s": 4.83, "resistivity_times_mean_free_path_1e-16_ohm_m2": 21.9, "lowest_plasma_frequency_eV": 1.81, "highest_plasma_frequency_eV": 4.32, "resistivity_times_mean_free_path_along_best_axis_1e-16_ohm_m2": 13.6, "resistivity_times_mean_free_path_along_worst_axis_1e-16_ohm_m2": 62.4}, "ground_state": {"method": "r²SCAN", "program": "dft", "energy_above_hull_meV_per_atom": 132, "magnetic_order": "none"}, "notes_on_the_results": {"notes": ["The plasma frequency is 4.32 eV along b, 3.64 at 9° from the normal to the ab plane and 1.81 at 9° from a, with a root mean square of 3.42. On their own k-mesh, these sums have 0.47 states per eV and atom at the Fermi level.", "The resistivity times λ is 13.6 × 10⁻¹⁶ Ω m² along b, 21.1 at 11° from the normal to the ab plane and 62.4 at 11° from a, with a harmonic mean of 21.9.", "The remaining notes are on the crystal's structure and ground state.", "The crystal's relaxation moved far from the starting structure."]}, "run_times": {"this_property": ["r²SCAN single point with band energies, 7 runs (10 atoms, 200 k-points): from 9 s (bands at 112 k-points) to 36 s (bands at 1,876 k-points) on 16 vCPUs (AMD EPYC), summing to 2.1 min.", "BoltzTraP2, band interpolation and Boltzmann transport, 4 runs (10 atoms, 5 bands): from 3 s (112 irreducible k-points) to 16 s (1,876 irreducible k-points) on 4 vCPUs (AMD EPYC), summing to 26 s.", "Together these used 35 vCPU-minutes."]}}